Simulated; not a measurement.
{"series": "Adsorption of PhSH on Si(100)", "what_changes": "how the surface is ended", "about": "These values are gathered from the members' own records, and the series may have further members that aren't given here. A pair of members is compared in the methods that have both. The methods disagree on it if two put it in opposite orders, each by more than any stated margin, and it's otherwise too close to tell if one is within that margin. Signs are counted likewise. A percentage is null where the mean size is within the margin. Agreement between methods doesn't show that they're right.", "quantities": [{"quantity": "adsorption energy, in eV", "methods_and_checks": ["Plane-wave PAW DFT, with one adsorbate in a periodic slab's cell. A learned potential proposed the poses, r²SCAN+rVV10 relaxed the best, and the other functionals took its lowest structure, which they relaxed again on metals and left as it was elsewhere, so another form may be lower in them. Each value is for the lowest structure found in which the adsorbate stays whole, counted from the clean slab and the free adsorbate, and is negative for binding. A member that reacted in every start, or in effect in its lowest structure, is missing. Reactions weren't searched for and no barrier was calculated, so a member with no remark on a lower product may be only metastable too. Members can also differ in their cell, as each one's coverage shows, and unlike surfaces in their slab's thickness and in how fully they're ended."], "members": [{"member": "Si(100)-(2×1), with one Cl on each dimer atom", "note": "0.8 per nm²; no bond to the surface; its class is unchecked against measurements", "r²SCAN+rVV10": -0.38, "rev-vdW-DF2": -0.35, "RPBE-D3": -0.35, "HSE06-D3": -0.43, "ωB97M-V": -0.42}, {"member": "Si(100)-(2×1), with one H on each dimer atom", "note": "0.8 per nm²; no bond to the surface; its class is unchecked against measurements", "r²SCAN+rVV10": -0.39, "rev-vdW-DF2": -0.4, "RPBE-D3": -0.4, "HSE06-D3": -0.54, "ωB97M-V": -0.5}, {"member": "Si(100)-(2×1), with one OH and one H on each dimer, and every OH on the same side of the row", "note": "0.8 per nm²; hydrogen-bonded; counted from a metastable form of the clean slab; its class is unchecked against measurements", "r²SCAN+rVV10": -0.64, "rev-vdW-DF2": -0.62, "RPBE-D3": -0.62, "HSE06-D3": -0.74, "ωB97M-V": -0.67}], "agreement": {"margin": 0.05, "all methods": {"on_each_member's_sign": {"agree": 3, "disagree": 0}, "on_each_pair's_order": {"agree": 2, "disagree": 0, "too_close_to_tell": 1}}, "rev-vdW-DF2 against r²SCAN+rVV10": {"on_each_member's_sign": {"agree": 3, "disagree": 0}, "on_each_pair's_order": {"agree": 2, "disagree": 0, "too_close_to_tell": 1}, "mean_difference": 0.0133, "mean_absolute_difference_as_percent_of_the_mean_size": 4.3, "mean_absolute_difference_in_changes_between_members_as_percent_of_their_mean_size": 15.4}, "RPBE-D3 against r²SCAN+rVV10": {"on_each_member's_sign": {"agree": 3, "disagree": 0}, "on_each_pair's_order": {"agree": 2, "disagree": 0, "too_close_to_tell": 1}, "mean_difference": 0.0133, "mean_absolute_difference_as_percent_of_the_mean_size": 4.3, "mean_absolute_difference_in_changes_between_members_as_percent_of_their_mean_size": 15.4}, "HSE06-D3 against r²SCAN+rVV10": {"on_each_member's_sign": {"agree": 3, "disagree": 0}, "on_each_pair's_order": {"agree": 2, "disagree": 0, "too_close_to_tell": 1}, "mean_difference": -0.1, "mean_absolute_difference_as_percent_of_the_mean_size": 21.3, "mean_absolute_difference_in_changes_between_members_as_percent_of_their_mean_size": 38.5}, "ωB97M-V against r²SCAN+rVV10": {"on_each_member's_sign": {"agree": 3, "disagree": 0}, "on_each_pair's_order": {"agree": 2, "disagree": 0, "too_close_to_tell": 1}, "mean_difference": -0.06, "mean_absolute_difference_as_percent_of_the_mean_size": 12.8, "mean_absolute_difference_in_changes_between_members_as_percent_of_their_mean_size": 30.8}}}]}